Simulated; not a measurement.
{"material": "Fm-3m ZrO₂(111) on Fm-3m LiCl(100)", "family": "junctions of semiconductors and insulators", "design": {"substrate": "LiCl", "film": "ZrO2 Fm-3m", "fit": 1}, "method": "One abrupt interface between two stoichiometric slabs in vacuum, at 0 K, with the film strained to the substrate. Indices are on the axes of each space group's standard setting. Each crystal was relaxed beforehand in r²SCAN+rVV10 in VASP. The learned potential PET-MAD ranked its faces and endings, and with D3 chose the arrangement, and but for magnetic metals and some other magnets set the film's thinning and inner displacements and each slab's far face, which DFT holds as they are. r²SCAN+rVV10 in our DFT code (PAW, 480 eV, dipole correction) relaxed up to 6 Å on each side of the interface, and the same atoms of each slab alone, for up to three pairs of endings. The values are those of the pair with the highest work of separation less the cost of its two cuts, which is the potential's less what the bare slabs gain in DFT. Band edges are those of the unstrained bulk crystals in HSE06, plus any spin–orbit shift from r²SCAN in VASP, lined up by the atoms' potentials in each slab's middle, and followed to the interface along any field there.", "check_against_measurements": {"summary": "The valence offsets were compared with published measurements on 103 pairs, whatever face was measured, and the conduction offsets on 40, many of them derived from measured gaps. They were 0.91 and 0.93 eV off (root mean square). Half of the valence offsets were within 0.38 eV, but 19 missed by over 1 eV, and the worst by 3.9 eV. Sorted afterwards, those with a face that is said to be made neutral by a partly filled plane, or with a warning of a field, did no better than predicting no change, and those with a gap of over 6 eV were about 1.2 eV off. The work and the dipole are unchecked. About a fifth of the library was added after this comparison: most of its magnets, ordered alloys and semimetals, every crystal of over 24 atoms, and those with Pr, Nd or a noble gas.", "properties": {"valence offset": {"bar": "missed, with a mean error in a change of 0.92 eV, against a bar of 0.35 and 1.76 for predicting no change", "least_change_taken_as_resolved": "0.95 eV"}, "conduction offset": {"bar": "missed, with a mean error in a change of 0.70 eV, against a bar of 0.35 and 1.42 for predicting no change", "least_change_taken_as_resolved": "0.95 eV"}}}, "known_limit": "Our DFT code often warns that a k-mesh, which is shifted off Γ, lacks the crystal's symmetry. For 107 bulk crystals with that warning, the HSE06 gaps were within 0.1 eV of VASP's. Its effect on the slabs is untested.", "warnings": ["Nothing tests how far the two crystals would react in time, or whether this interface could be grown. Other faces, endings or oxygen contents can give very different values."], "substrate": {"formula": "LiCl", "space_group": "Fm-3m", "lattice_lengths_A": [5.083, 5.083, 5.083], "face": "(100)", "cells_in_the_ending": 1, "outer_planes_before_relaxing": "LiCl, LiCl at 2.5 Å", "on_the_relaxed_bare_face": "each element's outermost atom lies at a depth of 0.0 Å for Cl and 0.2 Å for Li", "hse06_gap_eV": 7.89, "r2scan_rvv10_gap_without_spin_orbit_coupling_eV": 7.33, "spin_orbit_coupling_included": false, "bare_ionisation_energy_eV": 7.86, "bare_electron_affinity_eV": -0.04}, "film": {"formula": "ZrO2", "space_group": "Fm-3m", "lattice_lengths_A": [5.081, 5.081, 5.081], "face": "(111)", "cells_in_the_ending": 1, "outer_planes_before_relaxing": "O, Zr at 0.7 Å, O at 1.5 Å, O at 2.9 Å", "on_the_relaxed_bare_face": "each element's outermost atom lies at a depth of 0.0 Å for O and 0.8 Å for Zr", "note": "The lattice lengths are the unstrained crystal's, and the bare levels the strained film's.", "hse06_gap_eV": 5.0, "r2scan_rvv10_gap_without_spin_orbit_coupling_eV": 3.89, "spin_orbit_coupling_included": true, "bare_ionisation_energy_eV": 7.99, "bare_electron_affinity_eV": 2.99}, "fit": "6 cells of ZrO₂(111) on 5 of LiCl(100), with [10-1] along [011], in 64.6 Å² and 206 atoms; the film is strained by +0.0% and −3.7% in the plane and +2.3% along its normal", "values": {"valence_offset_eV": -0.03, "conduction_offset_eV": -2.92, "work_of_separation_J_per_m2": 0.32, "shortest_distance_across_A": 1.99, "interface_dipole_eV": 0.11, "alignment": "between types I and II, as the two valence edges are nearly level"}, "standard_errors": {}, "definitions": {"valence_offset_eV": "The film's valence edge less the substrate's.", "conduction_offset_eV": "The film's conduction edge less the substrate's.", "work_of_separation_J_per_m2": "The energy to part the interface into two relaxed slabs, with the film still strained.", "shortest_distance_across_A": "The shortest distance between an atom of the substrate and one of the film.", "interface_dipole_eV": "How far joining raises the film's levels against the substrate's, from where a common vacuum level puts them."}, "search": ["the learned potential PET-MAD, with D3's dispersion, relaxed 32 placings, and has a work of separation of 0.35 J/m² for this one", "LiCl ends, before relaxing and in one cell of its face, in LiCl, LiCl at 2.5 Å", "ZrO₂ ends, before relaxing and in one cell of its face, in O, Zr at 0.7 Å, O at 1.5 Å, O at 2.9 Å"], "other_endings": [], "bonding": "shortest distance across 1.99 Å (O–Li, the film's atom first); contacts within 1.17 times their covalent radii and 0.7 Å of both atoms' shortest: O–Li 3.1 per nm² at 1.99–2.05 Å, Zr–Cl 1.5 per nm² at 2.69 Å", "structure": {"cell_A": [[3.594, 0.0, 0.0], [0.0, 17.97, 0.0], [0.0, 0.0, 53.76]], "symbols": "Li Cl Li Cl Li Cl Li Cl Li Cl Li Cl Li Cl Li Cl Li Cl Li Cl Li Cl Li Cl Li Cl Li Cl Li Cl Li Cl Li Cl Li Cl Li Cl Li Cl Li Cl Li Cl Li Cl Li Cl Li Cl Li Cl Li Cl Li Cl Li Cl Li Cl Li Cl Li Cl Li Cl Li Cl Li Cl Li Cl Li Cl Li Cl Li Cl Li Cl O Zr O O Zr O O Zr O O Zr O O Zr O O Zr O O Zr O O Zr O O Zr O O Zr O O Zr O O Zr O O Zr O O Zr O O Zr O O Zr O O Zr O O Zr O O Zr O O Zr O O Zr O O Zr O O Zr O O Zr O O Zr O O Zr O O Zr O O Zr O O Zr O O Zr O O Zr O O Zr O O Zr O O Zr O O Zr O O Zr O O Zr O O Zr O O Zr O O Zr O O Zr O O Zr O", "substrate_atoms": 80, "positions_from_the_learned_potential_A": [[1.8, 1.8, 6.97], [0.0, 17.97, 6.79], [0.01, 0.01, 9.33], [1.8, 1.79, 9.4], [1.8, 1.8, 11.92], [0.0, 0.0, 11.92], [0.0, 0.0, 14.46], [1.8, 1.8, 14.46], [1.8, 1.8, 17.0], [0.0, 0.0, 17.0], [0.0, 0.0, 19.54], [1.8, 1.8, 19.54], [1.79, 1.79, 22.12], [3.59, 17.95, 22.08], [3.59, 17.94, 24.46], [1.78, 1.8, 24.64], [1.8, 5.39, 6.97], [0.0, 3.59, 6.79], [0.01, 3.6, 9.33], [1.8, 5.39, 9.4], [1.8, 5.39, 11.92], [-0.0, 3.59, 11.92], [-0.0, 3.59, 14.46], [1.8, 5.39, 14.46], [1.8, 5.39, 17.0], [-0.0, 3.59, 17.0], [-0.0, 3.59, 19.54], [1.8, 5.39, 19.54], [1.8, 5.46, 22.14], [0.0, 3.6, 22.04], [3.58, 3.58, 24.44], [1.81, 5.43, 24.55], [1.8, 8.99, 6.97], [0.0, 7.19, 6.79], [0.01, 7.19, 9.33], [1.8, 8.98, 9.4], [1.8, 8.98, 11.92], [-0.0, 7.19, 11.92], [-0.0, 7.19, 14.46], [1.8, 8.98, 14.46], [1.8, 8.98, 17.0], [-0.0, 7.19, 17.0], [-0.0, 7.19, 19.54], [1.8, 8.98, 19.54], [1.8, 8.95, 21.97], [0.0, 7.27, 22.12], [0.0, 7.14, 25.05], [1.77, 9.18, 25.04], [1.8, 12.58, 6.97], [0.0, 10.78, 6.79], [0.01, 10.79, 9.33], [1.8, 12.58, 9.4], [1.8, 12.58, 11.92], [-0.0, 10.78, 11.92], [-0.0, 10.78, 14.46], [1.8, 12.58, 14.46], [1.8, 12.58, 17.0], [-0.0, 10.78, 17.0], [-0.0, 10.78, 19.54], [1.8, 12.58, 19.54], [1.79, 12.71, 22.11], [3.59, 10.73, 22.09], [0.0, 10.98, 24.43], [1.8, 12.6, 24.58], [1.8, 16.18, 6.97], [0.0, 14.37, 6.79], [0.01, 14.38, 9.33], [1.8, 16.17, 9.4], [1.8, 16.17, 11.92], [3.59, 14.38, 11.92], [3.59, 14.38, 14.46], [1.8, 16.17, 14.46], [1.8, 16.17, 17.0], [3.59, 14.38, 17.0], [3.59, 14.38, 19.54], [1.8, 16.17, 19.54], [1.79, 16.06, 22.17], [3.59, 14.36, 22.03], [3.56, 14.27, 25.21], [1.79, 16.09, 24.69], [1.73, 13.24, 46.97], [1.73, 15.19, 46.14], [3.53, 14.23, 45.37], [1.73, 15.17, 43.95], [3.53, 14.18, 43.18], [1.73, 13.18, 42.42], [3.53, 14.13, 40.95], [1.73, 13.14, 40.19], [1.73, 15.15, 39.42], [1.73, 13.13, 37.95], [1.73, 15.14, 37.19], [3.53, 14.15, 36.42], [1.73, 15.13, 34.95], [3.53, 14.14, 34.19], [1.73, 13.15, 33.42], [3.52, 13.98, 31.84], [1.72, 13.06, 31.14], [1.72, 15.17, 30.46], [1.74, 13.15, 29.02], [1.71, 15.08, 28.23], [3.55, 13.98, 27.23], [3.53, 10.24, 46.97], [3.53, 12.19, 46.14], [1.73, 11.24, 45.37], [3.53, 12.17, 43.95], [1.73, 11.18, 43.18], [3.53, 10.19, 42.42], [1.73, 11.13, 40.95], [3.53, 10.15, 40.19], [3.53, 12.16, 39.42], [3.53, 10.13, 37.95], [3.53, 12.14, 37.19], [1.73, 11.16, 36.42], [3.53, 12.13, 34.95], [1.73, 11.15, 34.19], [3.53, 10.16, 33.42], [1.73, 11.19, 32.01], [3.52, 10.06, 31.26], [3.53, 11.88, 30.24], [3.51, 9.74, 28.48], [3.52, 12.02, 28.15], [1.72, 11.18, 27.4], [1.73, 7.25, 46.97], [1.73, 9.2, 46.14], [3.53, 8.24, 45.37], [1.73, 9.18, 43.95], [3.53, 8.19, 43.18], [1.73, 7.19, 42.42], [3.53, 8.14, 40.95], [1.73, 7.15, 40.19], [1.73, 9.16, 39.42], [1.73, 7.14, 37.95], [1.73, 9.15, 37.19], [3.53, 8.16, 36.42], [1.73, 9.14, 34.95], [3.53, 8.15, 34.19], [1.73, 7.16, 33.42], [3.53, 8.04, 31.92], [1.73, 7.17, 31.11], [1.73, 9.23, 30.53], [1.75, 7.26, 28.92], [1.68, 8.98, 27.71], [3.59, 7.62, 26.95], [3.53, 4.25, 46.97], [3.53, 6.2, 46.14], [1.73, 5.25, 45.37], [3.53, 6.18, 43.95], [1.73, 5.19, 43.18], [3.53, 4.2, 42.42], [1.73, 5.14, 40.95], [3.53, 4.16, 40.19], [3.53, 6.17, 39.42], [3.53, 4.14, 37.95], [3.53, 6.15, 37.19], [1.73, 5.17, 36.42], [3.53, 6.14, 34.95], [1.73, 5.16, 34.19], [3.53, 4.17, 33.42], [1.73, 5.17, 31.94], [3.53, 4.14, 31.21], [3.54, 6.1, 30.34], [3.53, 3.95, 29.01], [3.53, 6.03, 28.22], [1.74, 5.04, 27.55], [1.73, 1.26, 46.97], [1.73, 3.21, 46.14], [3.53, 2.25, 45.37], [1.73, 3.19, 43.95], [3.53, 2.2, 43.18], [1.73, 1.2, 42.42], [3.53, 2.15, 40.95], [1.73, 1.16, 40.19], [1.73, 3.17, 39.42], [1.73, 1.15, 37.95], [1.73, 3.16, 37.19], [3.53, 2.17, 36.42], [1.73, 3.15, 34.95], [3.53, 2.16, 34.19], [1.73, 1.17, 33.42], [3.53, 2.08, 31.94], [1.73, 1.11, 31.23], [1.73, 3.16, 30.49], [1.73, 1.1, 29.1], [1.74, 3.04, 28.31], [3.53, 1.98, 27.42], [3.53, 16.23, 46.97], [3.53, 0.21, 46.14], [1.73, 17.23, 45.37], [3.53, 0.19, 43.95], [1.73, 17.17, 43.18], [3.53, 16.18, 42.42], [1.73, 17.12, 40.95], [3.53, 16.14, 40.19], [3.53, 0.18, 39.42], [3.53, 16.12, 37.95], [3.53, 0.16, 37.19], [1.73, 17.15, 36.42], [3.53, 0.15, 34.95], [1.73, 17.14, 34.19], [3.53, 16.15, 33.42], [1.73, 17.11, 32.0], [3.52, 16.08, 31.21], [3.53, 0.04, 30.41], [3.52, 15.92, 28.94], [3.53, 0.1, 28.28], [1.72, 17.12, 27.52]], "relaxed_positions_A": [[1.8, 1.8, 6.97], [0.0, 17.97, 6.79], [0.01, 0.01, 9.33], [1.8, 1.79, 9.4], [1.8, 1.8, 11.92], [0.0, 0.0, 11.92], [0.0, 0.0, 14.46], [1.8, 1.8, 14.46], [1.8, 1.8, 17.0], [0.0, 0.0, 17.0], [0.0, 0.0, 19.54], [1.8, 1.8, 19.54], [1.79, 1.78, 22.09], [3.59, 17.94, 22.07], [3.6, 17.91, 24.43], [1.78, 1.78, 24.63], [1.8, 5.39, 6.97], [0.0, 3.59, 6.79], [0.01, 3.6, 9.33], [1.8, 5.39, 9.4], [1.8, 5.39, 11.92], [0.0, 3.59, 11.92], [0.0, 3.59, 14.46], [1.8, 5.39, 14.46], [1.8, 5.39, 17.0], [0.0, 3.59, 17.0], [0.0, 3.59, 19.54], [1.8, 5.39, 19.54], [1.8, 5.45, 22.14], [0.0, 3.6, 22.04], [3.59, 3.55, 24.43], [1.81, 5.41, 24.59], [1.8, 8.99, 6.97], [0.0, 7.19, 6.79], [0.01, 7.19, 9.33], [1.8, 8.98, 9.4], [1.8, 8.98, 11.92], [0.0, 7.19, 11.92], [0.0, 7.19, 14.46], [1.8, 8.98, 14.46], [1.8, 8.98, 17.0], [0.0, 7.19, 17.0], [0.0, 7.19, 19.54], [1.8, 8.98, 19.54], [1.8, 8.95, 21.95], [0.0, 7.27, 22.16], [0.0, 7.17, 25.05], [1.78, 9.18, 25.06], [1.8, 12.58, 6.97], [0.0, 10.78, 6.79], [0.01, 10.79, 9.33], [1.8, 12.58, 9.4], [1.8, 12.58, 11.92], [0.0, 10.78, 11.92], [0.0, 10.78, 14.46], [1.8, 12.58, 14.46], [1.8, 12.58, 17.0], [0.0, 10.78, 17.0], [0.0, 10.78, 19.54], [1.8, 12.58, 19.54], [1.8, 12.7, 22.09], [3.59, 10.73, 22.1], [0.0, 10.96, 24.43], [1.8, 12.59, 24.6], [1.8, 16.18, 6.97], [0.0, 14.37, 6.79], [0.01, 14.38, 9.33], [1.8, 16.17, 9.4], [1.8, 16.17, 11.92], [3.59, 14.38, 11.92], [3.59, 14.38, 14.46], [1.8, 16.17, 14.46], [1.8, 16.17, 17.0], [3.59, 14.38, 17.0], [3.59, 14.38, 19.54], [1.8, 16.17, 19.54], [1.8, 16.06, 22.14], [3.59, 14.36, 22.03], [3.57, 14.26, 25.21], [1.8, 16.08, 24.69], [1.74, 13.24, 47.0], [1.73, 15.19, 46.17], [3.53, 14.24, 45.4], [1.73, 15.17, 43.98], [3.53, 14.18, 43.21], [1.73, 13.19, 42.45], [3.53, 14.13, 40.98], [1.73, 13.15, 40.22], [1.73, 15.16, 39.45], [1.73, 13.14, 37.98], [1.73, 15.14, 37.22], [3.53, 14.16, 36.45], [1.73, 15.13, 34.98], [3.53, 14.15, 34.22], [1.73, 13.16, 33.45], [3.53, 13.98, 31.88], [1.73, 13.06, 31.15], [1.73, 15.17, 30.48], [1.73, 13.15, 29.03], [1.72, 15.08, 28.24], [3.54, 13.98, 27.24], [3.53, 10.25, 47.0], [3.53, 12.2, 46.17], [1.74, 11.25, 45.4], [3.53, 12.18, 43.98], [1.73, 11.19, 43.21], [3.53, 10.2, 42.45], [1.73, 11.14, 40.98], [3.53, 10.15, 40.22], [3.53, 12.16, 39.45], [3.53, 10.14, 37.98], [3.53, 12.15, 37.22], [1.73, 11.16, 36.45], [3.53, 12.14, 34.98], [1.73, 11.15, 34.22], [3.53, 10.17, 33.45], [1.73, 11.19, 32.04], [3.53, 10.07, 31.28], [3.53, 11.9, 30.26], [3.51, 9.75, 28.53], [3.52, 12.03, 28.17], [1.72, 11.18, 27.43], [1.74, 7.25, 47.0], [1.73, 9.2, 46.17], [3.53, 8.25, 45.4], [1.73, 9.18, 43.98], [3.53, 8.19, 43.21], [1.73, 7.2, 42.45], [3.53, 8.14, 40.98], [1.73, 7.16, 40.22], [1.73, 9.17, 39.45], [1.73, 7.15, 37.98], [1.73, 9.15, 37.22], [3.53, 8.17, 36.45], [1.73, 9.14, 34.98], [3.53, 8.16, 34.22], [1.73, 7.17, 33.45], [3.53, 8.05, 31.95], [1.74, 7.17, 31.13], [1.73, 9.24, 30.55], [1.75, 7.26, 28.96], [1.69, 8.99, 27.75], [3.58, 7.63, 26.99], [3.53, 4.26, 47.0], [3.53, 6.21, 46.17], [1.74, 5.26, 45.4], [3.53, 6.19, 43.98], [1.73, 5.2, 43.21], [3.53, 4.21, 42.45], [1.73, 5.15, 40.98], [3.53, 4.16, 40.22], [3.53, 6.17, 39.45], [3.53, 4.15, 37.98], [3.53, 6.16, 37.22], [1.73, 5.17, 36.45], [3.53, 6.15, 34.98], [1.73, 5.16, 34.22], [3.53, 4.18, 33.45], [1.74, 5.17, 31.98], [3.53, 4.14, 31.23], [3.54, 6.11, 30.36], [3.54, 3.96, 29.04], [3.54, 6.03, 28.24], [1.74, 5.05, 27.58], [1.74, 1.26, 47.0], [1.73, 3.21, 46.17], [3.53, 2.26, 45.4], [1.73, 3.19, 43.98], [3.53, 2.2, 43.21], [1.73, 1.21, 42.45], [3.53, 2.15, 40.98], [1.73, 1.17, 40.22], [1.73, 3.18, 39.45], [1.73, 1.16, 37.98], [1.73, 3.17, 37.22], [3.53, 2.18, 36.45], [1.73, 3.15, 34.98], [3.53, 2.17, 34.22], [1.73, 1.18, 33.45], [3.53, 2.08, 31.97], [1.73, 1.11, 31.25], [1.74, 3.16, 30.52], [1.73, 1.11, 29.12], [1.74, 3.05, 28.33], [3.53, 1.99, 27.45], [3.53, 16.24, 47.0], [3.53, 0.22, 46.17], [1.74, 17.24, 45.4], [3.53, 0.2, 43.98], [1.73, 17.18, 43.21], [3.53, 16.19, 42.45], [1.73, 17.13, 40.98], [3.53, 16.14, 40.22], [3.53, 0.18, 39.45], [3.53, 16.13, 37.98], [3.53, 0.17, 37.22], [1.73, 17.15, 36.45], [3.53, 0.16, 34.98], [1.73, 17.14, 34.22], [3.53, 16.16, 33.45], [1.73, 17.11, 32.03], [3.53, 16.07, 31.22], [3.53, 0.05, 30.43], [3.52, 15.92, 28.96], [3.53, 0.11, 28.3], [1.73, 17.12, 27.54]], "largest_force_eV_per_A": 0.061}, "run_times": ["structure search with the learned potential PET-MAD and D3 (206 atoms): 464 s on 16 vCPUs (AMD EPYC).", "r²SCAN+rVV10 potentials and edges of a bulk crystal in our DFT code, 2 runs (2 to 3 atoms): 3 to 7 s each on 16 vCPUs (AMD EPYC).", "HSE06 band edges of a bulk crystal in our DFT code, 2 runs (2 to 3 atoms): 4 to 7 s each on 16 vCPUs (AMD EPYC, Intel Xeon).", "r²SCAN+rVV10 relaxation of a slab in our DFT code, 3 runs (80 to 206 atoms): 72 to 738 s each on 16 vCPUs (AMD EPYC, Intel Xeon).", "r²SCAN+rVV10 single point of a slab in our DFT code, 3 runs (80 to 206 atoms): 55 to 479 s each on 16 vCPUs (Intel Xeon)."]}